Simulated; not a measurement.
{"film": "amorphous In–Zn oxide (In:Zn = 1:1)", "defect": "one F in place of an O", "series": "F atoms in place of O in amorphous In–Zn oxide (In:Zn = 1:1), from site to site", "method": "Plane-wave PAW DFT in our DFT code, at the one k-point (¼, ¼, ¼) and at the film's own fixed lattice. r²SCAN found the structures, with the middle of a smooth cutoff at 330 eV in the searches and then at 540 eV. HSE06, DD-PBE0 and HISS are single points at those structures, at 510 eV. DD-PBE0 has 1/ε∞ = 0.248 of exact exchange, by the film's calculated ε∞, and HISS is a double range-separated hybrid. An even number of electrons was relaxed without spin, and then tested for a lower magnetic state in r²SCAN, but not in the hybrids. \"HSE06, relaxed\" is no single point, but has each structure converged again in HSE06. At each charge DFT relaxed starting structures about the site. Where a first round of those gave a form of the wanted sort, with an even number of electrons, a learned potential proposed more. The lowest form of that sort was taken, which needn't be the lowest in the cell. Where hops were searched, it then settled, step by step, into any lower minimum that it reaches with its charge kept, either over less than 0.2 eV or, if that minimum is no hop away, by a way no higher than its lowest hop. The film wasn't annealed about it. At +1 it's the ion F⁻ at the chosen O's site, or within 2.5 Å of it. At −1, r²SCAN searched for a form that traps two further electrons on metals, of which one lies within 4.2 Å of that site or of the ion. Where there is none, or the level (+1/−1) lies over the conduction edge, it's a shallow donor as far as this search shows, and any such trap is at most metastable. Its starts had the ion at or beside its site, so that form and level are for an ion that has had no time to diffuse away. Parting into a neutral vacancy and a distant ion is often lower, and is estimated apart, where both were calculated. That adds the vacancy's formation energy to that of the added ion that is its cell's lowest in r²SCAN, with no interaction or barrier. Charge 0 wasn't searched, since all three traps of one electron that we tested gave it to the band in a larger cell. A hop moves the defect by over 1.5 Å, or changes which anions are bonded to each other. It keeps its charge all the way, and in r²SCAN has a barrier back of at least 0.15 eV. Ways on which the charge leaves for a band weren't aimed at, and don't count. A move of under 2.5 Å counts only if the ion both loses a metal and gains one. Changing places with an O was hardly searched. A hop may only cross the void that it's in, and leaving that can take several times as much, so the lowest doesn't show how mobile it is. Its hops were aimed at places between the film's atoms. Most leave its own site vacant, though an O may move in. Those by way of a second vacancy, which may be far lower, weren't searched. A hop's barrier is r²SCAN's highest saddle over the start, with no zero-point energy or correction for images. Where it has several, those within 0.1 eV of that one were tested too, and some lower ones, as where its prefactor is large. Its rate adds the waiting time over any of them that lengthens the wait by a quarter or more in some method. An untested one may still be the slowest. A rate is along that one way, and counts no time in any minimum but the start. A hop's end may fall further. A single hop may be undone, so these aren't the activation energies of diffusion. Climbing-image nudged elastic bands (NEBs) ran towards the likeliest neighbouring minima. A saddle was sought at each hump, and any that converged was relaxed down both sides, until saddles, or NEBs with no hump, joined the two ends, or a few rounds had run. The lowest hops found are given, with each sort of end in turn. Rates are from harmonic transition-state theory with quantum modes and no thermal expansion, times Skodje and Truhlar's tunnelling factor for a parabolic barrier. A prefactor is one saddle's rate divided by exp(−barrier/kT), so it includes the zero-point energy, which the barrier leaves out. Every method's rate has r²SCAN's prefactor, in which any other mode within 15 cm⁻¹ of zero counts as 15. The modes are the whole cell's, at the lower cutoff. Structures and charges are r²SCAN's. A way that was still unjoined after a few rounds of NEBs was dropped, unless those put it under every joined hop, in which case more were run. In, Ga and Zn count as bonded to O, F or N within 2.65, 2.35 and 2.5 Å, and to Cl within 0.35 more. Two anions are bonded within 2.1 Å, or 2.3 with Cl. A metal's count of O leaves out an added O₂. Its bond to O is broken or made if it passes that length by 0.15 Å on both sides.", "film's_making": "The film is modelled by 7 cubic, periodic and stoichiometric cells of 162 atoms, with no surface and no hydrogen of their own. A learned potential cooled each from a melt, at 10 K/ps from 1,900 to 700 K, at no pressure. 5 more of this film's cells were dropped for beginning to crystallise. r²SCAN relaxed the cells to zero pressure, though a cube keeps a shear stress of about 1 GPa, and aged them: it put a vacancy (neutral, and +2) or a proton at each O, or a hydride beside each metal atom, relaxed, undid that and relaxed again, and kept any form that was over 0.04 eV lower with no O–O or metal–metal bond. A wider search can still find lower ones. A sputtered or ALD film isn't made so, and its structure may differ.", "known_errors": "At 14 sites of seven such defects in two compositions, r²SCAN's search was repeated with about twice the starts and paths. Two, of F and Cl in an O's place, found lower starts and hadn't ended. Of the others' 14 lowest barriers, eight stayed within 0.05 eV, and six fell, by 3 to 23%, so a lower hop is often missed. Converged again in cells four times as large, in r²SCAN at the lower cutoff, 13 barriers moved by 0.06 eV (root mean square; 4% of their mean), and one of them by about 20%. Another, which moves 26 atoms, didn't converge there. At the same structures, 94 r²SCAN barriers, none of them O₂'s, differed in VASP by 0.05 eV (root mean square; 4% of their mean), and the oxide ion's by 9%. Against the RPA at the same structures, 131 barriers of F, Cl, N₂ and the oxide ion differed by 8% in r²SCAN, 4% in HSE06, 5% in DD-PBE0 and 14% in HISS (root mean squares, over their mean of 1.3 eV). These defects' prefactors weren't tested, and nor was the harmonic approximation.", "lab_check": "We know of no measured barrier or rate that is surely this defect's, so these values are unchecked.", "cell": {"atoms": "In36 Zn36 O90", "side_Å": 12.76, "film's_density_g/cm³": 6.32}, "site": "cell 4, site 161 (InZn3), an O that was chosen at random, apart from its cell's others", "charges": [{"charge": "+1", "start": {"it_is": "a fluoride ion", "its_anions": [{"atom": "F", "its_metals_(and_how_many_O_each_has)": "Zn at 1.94 Å (3 O), Zn at 2.11 Å (4 O), Zn at 2.11 Å (4 O)", "Bader_charge_e": -0.8}]}, "search": "18 relaxations at neighbouring places, 14 NEBs and 12 saddles, some of which may be the same", "hops": [{"hop": "F moves to another place", "its_move_Å": 3.75, "its_metals": {"kept": "none", "lost": "Zn3", "gained": "In3"}, "from_its_site_at_the_start_and_the_end_Å": [0.4, 3.8], "an_O_ends_within_1_Å_of_where_it_was": false, "saddles_on_the_way": 2, "film's_change": {"furthest_move": "F by 3.75 Å", "move_over_0.5_Å": "1 F and 1 O", "bonds_broken": "1 Zn–O", "bonds_made": "1 In–O and 2 Zn–O"}, "saddle": {"its_unstable_mode_moves_most": "F", "its_anions": [{"atom": "F", "its_metals_(and_how_many_O_each_has)": "In at 2.16 Å (4 O), In at 2.63 Å (5 O)", "Bader_charge_e": -0.82}], "atoms_within_3.5_Å_of_the_moving_F_xyz": "F 0.00 0.00 0.00; In -0.06 2.15 0.20; Zn -1.92 -1.42 -0.86; Zn -1.56 -0.34 2.06; O -1.49 -1.94 0.95; In 0.62 -2.52 0.45; O -0.07 -2.21 -1.55; O -0.94 1.50 2.06; O 0.66 1.96 -1.76; O 2.11 -1.36 1.38; In 2.74 0.60 1.22; O 1.88 2.45 0.90; Zn -0.29 0.97 -3.19", "imaginary_wavenumber_cm⁻¹": 101}, "end": {"it_is": "a fluoride ion", "its_anions": [{"atom": "F", "its_metals_(and_how_many_O_each_has)": "In at 2.28 Å (5 O), In at 2.32 Å (5 O), In at 2.38 Å (5 O)", "Bader_charge_e": -0.82}]}, "end_over_the_start_eV": {"r²SCAN": 1.15, "HSE06": 1.18, "DD-PBE0": 1.18, "HISS": 1.16, "HSE06, relaxed": 1.22}, "barrier_eV": {"r²SCAN": 1.32, "HSE06": 1.37, "DD-PBE0": 1.38, "HISS": 1.48, "HSE06, relaxed": 1.41}, "barrier's_range_across_methods": {"eV": 0.16, "percent_of_their_mean": 11}, "zero-point_change_eV": -0.01, "rates": {"100 °C": {"prefactor_THz": 10.0, "log10_of_the_rate_per_second": {"r²SCAN": -4.8, "HSE06": -5.5, "DD-PBE0": -5.6, "HISS": -6.9, "HSE06, relaxed": -6.1}, "range_in_decades": 2.1}, "250 °C": {"prefactor_THz": 10.0, "log10_of_the_rate_per_second": {"r²SCAN": 0.3, "HSE06": -0.2, "DD-PBE0": -0.3, "HISS": -1.2, "HSE06, relaxed": -0.6}, "range_in_decades": 1.5}, "400 °C": {"prefactor_THz": 10.0, "log10_of_the_rate_per_second": {"r²SCAN": 3.1, "HSE06": 2.8, "DD-PBE0": 2.7, "HISS": 2.0, "HSE06, relaxed": 2.5}, "range_in_decades": 1.2}}}], "barriers_of_the_other_hops_that_were_found,_in_r²SCAN_at_the_lower_cutoff_eV": [2.84, 3.12]}], "note_on_the_runs": "A run of rough relaxations has up to four, with the time of all and the steps of the longest.", "run_times": ["rough r²SCAN relaxations of a search, in our DFT code, 5 runs (162 atoms): 472 to 1,691 s each on 4 vCPUs (AMD EPYC, AMD EPYC 9755, Intel Xeon).", "rough r²SCAN bands, with their saddles and descents, in our DFT code, 14 runs (162 atoms): 312 to 2,288 s each on 4 vCPUs (AMD EPYC, AMD EPYC 9755, Intel Xeon).", "r²SCAN saddle search and single point, in our DFT code (162 atoms): 298 s on 8 vCPUs (Intel Xeon).", "single points in HSE06, DD-PBE0, HISS, with the search for lower states, in our DFT code, 2 runs (162 atoms): 660 to 1,363 s each on 16 vCPUs (AMD EPYC, AMD EPYC 9755).", "HSE06 saddle search and single point, in our DFT code (162 atoms): 700 s on 16 vCPUs (AMD EPYC).", "r²SCAN relaxation and single point, in our DFT code (162 atoms): 201 s on 8 vCPUs (AMD EPYC).", "HSE06 relaxation and single point, in our DFT code (162 atoms): 403 s on 16 vCPUs (AMD EPYC).", "the whole cell's rough r²SCAN force constants, by finite differences, in our DFT code, 2 runs (162 atoms): 27,117 to 41,027 s each on 4 vCPUs (Intel Xeon)."]}